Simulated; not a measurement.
{"series": "On surfaces of AlF₃, a metal atom takes 1 py", "what_changes": "the face or the site", "about": "These values are gathered from the members' own records, and the series may have further members that aren't given here. A pair of members is compared in the methods that have both. The methods disagree on it if two put it in opposite orders, each by more than any stated margin, and it's otherwise too close to tell if one is within that margin. Signs are counted likewise. A percentage is null where the mean size is within the margin. Agreement between methods doesn't show that they're right.", "quantities": [{"quantity": "the energy to take up the last ligand, in eV", "methods_and_checks": ["A model of a step in thermal atomic layer etching. Materials and reagents are varied systematically, so this pair needn't be a known or workable etch. Each value is the energy of its equation's right side less the left, so a large positive one is a very unfavourable step. What isn't in square brackets is a gas. Each gas is the one written molecule, though some would condense or form dimers, as those of Al and Ga do strongly. Plane-wave PAW DFT, with no zero-point terms. Learned potentials proposed the structures, r²SCAN+rVV10 converged them, and any other method is a single point on those. RPBE has no dispersion term, so can put a state that dispersion binds, as it does a large adsorbed molecule, far too high. This sort of step hasn't been checked against measurements on surfaces. With two or more ligands on the atom, one search alone can miss a far lower form. "], "members": [{"member": "amorphous AlF₃", "note": "[surface] + pyridine → [Al with 1 py]. With 1 py, 1 of the surface's own F has gone to a new site, and that state's energy includes this, on which the methods can differ much. py is pyridine. Its own record lists a doubt.", "r²SCAN+rVV10": -1.69, "HSE06-D3(BJ)": -1.62, "rev-vdW-DF2": -1.49, "RPBE": -0.81, "ωB97M-V": -1.65}, {"member": "α-AlF₃(01-12) at its fivefold site", "note": "[surface] + pyridine → [Al with 1 py]. py is pyridine.", "r²SCAN+rVV10": -2.26, "HSE06-D3(BJ)": -2.14, "rev-vdW-DF2": -2.01, "RPBE": -1.04, "ωB97M-V": -2.22}, {"member": "α-AlF₃(01-12) at its sixfold site", "note": "[surface] + pyridine → [Al with 1 py]. With 1 py, 1 of the surface's own F has gone to a new site, and that state's energy includes this, on which the methods can differ much. py is pyridine. By a learned potential, the surface with 1 py on its Al atom is metastable by about 0.4 eV.", "r²SCAN+rVV10": -1.95, "HSE06-D3(BJ)": -1.83, "rev-vdW-DF2": -1.74, "RPBE": -0.84, "ωB97M-V": -1.91}, {"member": "α-AlF₃(01-12) with one added AlF₃ unit", "note": "[surface] + pyridine → [Al with 1 py]. py is pyridine. By a learned potential, the surface with 1 py on its Al atom is metastable by about 0.8 eV.", "r²SCAN+rVV10": -1.41, "HSE06-D3(BJ)": -1.14, "rev-vdW-DF2": -1.21, "RPBE": -0.27, "ωB97M-V": -1.4}, {"member": "α-AlF₃(11-20)", "note": "[surface] + pyridine → [Al with 1 py]. py is pyridine.", "r²SCAN+rVV10": -2.1, "HSE06-D3(BJ)": -2.0, "rev-vdW-DF2": -1.87, "RPBE": -1.02, "ωB97M-V": -2.05}], "agreement": {"margin": 0.03, "all methods but RPBE": {"on_each_member's_sign": {"agree": 5, "disagree": 0}, "on_each_pair's_order": {"agree": 10, "disagree": 0}}, "all methods": {"on_each_member's_sign": {"agree": 5, "disagree": 0}, "on_each_pair's_order": {"agree": 8, "disagree": 0, "too_close_to_tell": 2}}, "HSE06-D3(BJ) against r²SCAN+rVV10": {"on_each_member's_sign": {"agree": 5, "disagree": 0}, "on_each_pair's_order": {"agree": 10, "disagree": 0}, "mean_difference": 0.136, "mean_absolute_difference_as_percent_of_the_mean_size": 7.2, "mean_absolute_difference_in_changes_between_members_as_percent_of_their_mean_size": 19.9}, "rev-vdW-DF2 against r²SCAN+rVV10": {"on_each_member's_sign": {"agree": 5, "disagree": 0}, "on_each_pair's_order": {"agree": 10, "disagree": 0}, "mean_difference": 0.218, "mean_absolute_difference_as_percent_of_the_mean_size": 11.6, "mean_absolute_difference_in_changes_between_members_as_percent_of_their_mean_size": 6.2}, "ωB97M-V against r²SCAN+rVV10": {"on_each_member's_sign": {"agree": 5, "disagree": 0}, "on_each_pair's_order": {"agree": 10, "disagree": 0}, "mean_difference": 0.036, "mean_absolute_difference_as_percent_of_the_mean_size": 1.9, "mean_absolute_difference_in_changes_between_members_as_percent_of_their_mean_size": 3.8}, "RPBE against r²SCAN+rVV10": {"on_each_member's_sign": {"agree": 5, "disagree": 0}, "on_each_pair's_order": {"agree": 8, "disagree": 0, "too_close_to_tell": 2}, "mean_difference": 1.09, "mean_absolute_difference_as_percent_of_the_mean_size": 57.7, "mean_absolute_difference_in_changes_between_members_as_percent_of_their_mean_size": 35.1}}}, {"quantity": "the energy for the atom to leave with its ligands, in eV", "methods_and_checks": ["A model of a step in thermal atomic layer etching. Materials and reagents are varied systematically, so this pair needn't be a known or workable etch. Each value is the energy of its equation's right side less the left, so a large positive one is a very unfavourable step. What isn't in square brackets is a gas. Each gas is the one written molecule, though some would condense or form dimers, as those of Al and Ga do strongly. Plane-wave PAW DFT, with no zero-point terms. Learned potentials proposed the structures, r²SCAN+rVV10 converged them, and any other method is a single point on those. RPBE has no dispersion term, so can put a state that dispersion binds, as it does a large adsorbed molecule, far too high. This sort of step hasn't been checked against measurements on surfaces. With two or more ligands on the atom, one search alone can miss a far lower form. "], "members": [{"member": "amorphous AlF₃", "note": "[Al with 1 py] → [vacancy] + AlF₃(py). With 1 py, 1 of the surface's own F has gone to a new site, and that state's energy includes this, on which the methods can differ much. Its own record lists a doubt.", "r²SCAN+rVV10": 4.07, "HSE06-D3(BJ)": 3.61, "rev-vdW-DF2": 3.34, "RPBE": 1.7, "ωB97M-V": 3.92}, {"member": "α-AlF₃(01-12) at its fivefold site", "note": "[Al with 1 py] → [vacancy] + AlF₃(py). In r²SCAN+rVV10 the vacancy can heal by 0.7 eV.", "r²SCAN+rVV10": 5.95, "HSE06-D3(BJ)": 5.43, "rev-vdW-DF2": 4.93, "RPBE": 2.74, "ωB97M-V": 5.76}, {"member": "α-AlF₃(01-12) at its sixfold site", "note": "[Al with 1 py] → [vacancy] + AlF₃(py). With 1 py, 1 of the surface's own F has gone to a new site, and that state's energy includes this, on which the methods can differ much. By a learned potential, the surface with 1 py on its Al atom is metastable by about 0.4 eV. In r²SCAN+rVV10 the vacancy can heal by 0.8 eV.", "r²SCAN+rVV10": 5.7, "HSE06-D3(BJ)": 5.2, "rev-vdW-DF2": 4.72, "RPBE": 2.62, "ωB97M-V": 5.51}, {"member": "α-AlF₃(01-12) with one added AlF₃ unit", "note": "[Al with 1 py] → [vacancy] + AlF₃(py). By a learned potential, the surface with 1 py on its Al atom is metastable by about 0.8 eV.", "r²SCAN+rVV10": 2.92, "HSE06-D3(BJ)": 2.4, "rev-vdW-DF2": 2.23, "RPBE": 0.55, "ωB97M-V": 2.79}, {"member": "α-AlF₃(11-20)", "note": "[Al with 1 py] → [vacancy] + AlF₃(py). In r²SCAN+rVV10 the vacancy can heal by 0.9 eV.", "r²SCAN+rVV10": 4.37, "HSE06-D3(BJ)": 3.97, "rev-vdW-DF2": 3.56, "RPBE": 1.72, "ωB97M-V": 4.18}], "agreement": {"margin": 0.03, "all methods but RPBE": {"on_each_member's_sign": {"agree": 5, "disagree": 0}, "on_each_pair's_order": {"agree": 10, "disagree": 0}}, "all methods": {"on_each_member's_sign": {"agree": 5, "disagree": 0}, "on_each_pair's_order": {"agree": 9, "disagree": 0, "too_close_to_tell": 1}}, "HSE06-D3(BJ) against r²SCAN+rVV10": {"on_each_member's_sign": {"agree": 5, "disagree": 0}, "on_each_pair's_order": {"agree": 10, "disagree": 0}, "mean_difference": -0.48, "mean_absolute_difference_as_percent_of_the_mean_size": 10.4, "mean_absolute_difference_in_changes_between_members_as_percent_of_their_mean_size": 3.9}, "rev-vdW-DF2 against r²SCAN+rVV10": {"on_each_member's_sign": {"agree": 5, "disagree": 0}, "on_each_pair's_order": {"agree": 10, "disagree": 0}, "mean_difference": -0.846, "mean_absolute_difference_as_percent_of_the_mean_size": 18.4, "mean_absolute_difference_in_changes_between_members_as_percent_of_their_mean_size": 11.8}, "ωB97M-V against r²SCAN+rVV10": {"on_each_member's_sign": {"agree": 5, "disagree": 0}, "on_each_pair's_order": {"agree": 10, "disagree": 0}, "mean_difference": -0.17, "mean_absolute_difference_as_percent_of_the_mean_size": 3.7, "mean_absolute_difference_in_changes_between_members_as_percent_of_their_mean_size": 2.1}, "RPBE against r²SCAN+rVV10": {"on_each_member's_sign": {"agree": 5, "disagree": 0}, "on_each_pair's_order": {"agree": 9, "disagree": 0, "too_close_to_tell": 1}, "mean_difference": -2.74, "mean_absolute_difference_as_percent_of_the_mean_size": 59.5, "mean_absolute_difference_in_changes_between_members_as_percent_of_their_mean_size": 31.1}}}, {"quantity": "the energy of the whole removal from this site, in eV", "methods_and_checks": ["A model of a step in thermal atomic layer etching. Materials and reagents are varied systematically, so this pair needn't be a known or workable etch. Each value is the energy of its equation's right side less the left, so a large positive one is a very unfavourable step. What isn't in square brackets is a gas. Each gas is the one written molecule, though some would condense or form dimers, as those of Al and Ga do strongly. Plane-wave PAW DFT, with no zero-point terms. Learned potentials proposed the structures, r²SCAN+rVV10 converged them, and any other method is a single point on those. RPBE has no dispersion term, so can put a state that dispersion binds, as it does a large adsorbed molecule, far too high. This sort of step hasn't been checked against measurements on surfaces. With two or more ligands on the atom, one search alone can miss a far lower form. "], "members": [{"member": "amorphous AlF₃", "note": "[surface] + pyridine → [vacancy] + AlF₃(py). Its own record lists a doubt.", "r²SCAN+rVV10": 2.38, "HSE06-D3(BJ)": 1.99, "rev-vdW-DF2": 1.85, "RPBE": 0.89, "ωB97M-V": 2.27}, {"member": "α-AlF₃(01-12) at its fivefold site", "note": "[surface] + pyridine → [vacancy] + AlF₃(py). In r²SCAN+rVV10 the vacancy can heal by 0.7 eV.", "r²SCAN+rVV10": 3.69, "HSE06-D3(BJ)": 3.29, "rev-vdW-DF2": 2.92, "RPBE": 1.7, "ωB97M-V": 3.53}, {"member": "α-AlF₃(01-12) at its sixfold site", "note": "[surface] + pyridine → [vacancy] + AlF₃(py). In r²SCAN+rVV10 the vacancy can heal by 0.8 eV.", "r²SCAN+rVV10": 3.75, "HSE06-D3(BJ)": 3.36, "rev-vdW-DF2": 2.98, "RPBE": 1.79, "ωB97M-V": 3.59}, {"member": "α-AlF₃(01-12) with one added AlF₃ unit", "note": "[surface] + pyridine → [vacancy] + AlF₃(py).", "r²SCAN+rVV10": 1.51, "HSE06-D3(BJ)": 1.25, "rev-vdW-DF2": 1.02, "RPBE": 0.28, "ωB97M-V": 1.39}, {"member": "α-AlF₃(11-20)", "note": "[surface] + pyridine → [vacancy] + AlF₃(py). In r²SCAN+rVV10 the vacancy can heal by 0.9 eV.", "r²SCAN+rVV10": 2.27, "HSE06-D3(BJ)": 1.97, "rev-vdW-DF2": 1.69, "RPBE": 0.7, "ωB97M-V": 2.13}], "agreement": {"margin": 0.03, "all methods but RPBE": {"on_each_member's_sign": {"agree": 5, "disagree": 0}, "on_each_pair's_order": {"agree": 9, "disagree": 0, "too_close_to_tell": 1}}, "all methods": {"on_each_member's_sign": {"agree": 5, "disagree": 0}, "on_each_pair's_order": {"agree": 9, "disagree": 0, "too_close_to_tell": 1}}, "HSE06-D3(BJ) against r²SCAN+rVV10": {"on_each_member's_sign": {"agree": 5, "disagree": 0}, "on_each_pair's_order": {"agree": 9, "disagree": 0, "too_close_to_tell": 1}, "mean_difference": -0.348, "mean_absolute_difference_as_percent_of_the_mean_size": 12.8, "mean_absolute_difference_in_changes_between_members_as_percent_of_their_mean_size": 6.3}, "rev-vdW-DF2 against r²SCAN+rVV10": {"on_each_member's_sign": {"agree": 5, "disagree": 0}, "on_each_pair's_order": {"agree": 10, "disagree": 0}, "mean_difference": -0.628, "mean_absolute_difference_as_percent_of_the_mean_size": 23.1, "mean_absolute_difference_in_changes_between_members_as_percent_of_their_mean_size": 13.6}, "ωB97M-V against r²SCAN+rVV10": {"on_each_member's_sign": {"agree": 5, "disagree": 0}, "on_each_pair's_order": {"agree": 10, "disagree": 0}, "mean_difference": -0.138, "mean_absolute_difference_as_percent_of_the_mean_size": 5.1, "mean_absolute_difference_in_changes_between_members_as_percent_of_their_mean_size": 2.4}, "RPBE against r²SCAN+rVV10": {"on_each_member's_sign": {"agree": 5, "disagree": 0}, "on_each_pair's_order": {"agree": 10, "disagree": 0}, "mean_difference": -1.65, "mean_absolute_difference_as_percent_of_the_mean_size": 60.6, "mean_absolute_difference_in_changes_between_members_as_percent_of_their_mean_size": 33.7}}}]}